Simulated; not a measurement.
{"series": "Covers on the 0.71 nm (111) film of Al3Sc (L12)", "what_changes": "the element on its upper face, at 3.5 atoms per nm²", "about": "These values are gathered from the members' own records, and the series may have further members that aren't given here. A pair of members is compared in the methods that have both. The methods disagree on it if two put it in opposite orders, each by more than any stated margin, and it's otherwise too close to tell if one is within that margin. Signs are counted likewise. A percentage is null where the mean size is within the margin. Agreement between methods doesn't show that they're right.", "quantities": [{"quantity": "the change in the ballistic conductance along [10-1], in % of the bare film's", "methods_and_checks": [{"for": ["Cl", "N", "O"], "about": "Plane-wave DFT in VASP, for perfect, free-standing cuts through the crystal, relaxed in r²SCAN, and scaled to each other method's lattice. The cover has one atom in each repeat of the bare film, or 3.5 per nm². It's perfectly ordered, so it changes the bands but scatters nothing. Its atoms lie 5.8 Å apart, in rows that are 5.0 Å apart and run at 60° to [10-1] and 30° to [1-21]. Sizes are nominal. The ballistic conductance counts the open channels at 300 K, and isn't a resistivity. It hasn't been checked against measurements."}, {"for": ["F", "H"], "about": "Plane-wave DFT in VASP, for perfect, free-standing cuts through the crystal, relaxed in r²SCAN, and scaled to each other method's lattice. The cover has one atom in each repeat of the bare film, or 3.5 per nm². It's perfectly ordered, so it changes the bands but scatters nothing. Its atoms lie 5.8 Å apart, in rows that are 5.0 Å apart and run at 0° to [10-1] and 90° to [1-21]. Sizes are nominal. The ballistic conductance counts the open channels at 300 K, and isn't a resistivity. It hasn't been checked against measurements."}], "members": [{"member": "Cl", "note": "Of the bare film. In r²SCAN, PBEsol and RPBE the conductance changes by over half within 0.1 eV of the chemical potential, so a small error in the levels would move it much.", "r²SCAN": 3.0, "PBEsol": 5.0, "RPBE": -4.0}, {"member": "F", "note": "In PBEsol the conductance changes by over half within 0.1 eV of the chemical potential, so a small error in the levels would move it much. Of the bare film. In r²SCAN, PBEsol and RPBE the conductance changes by over half within 0.1 eV of the chemical potential, so a small error in the levels would move it much.", "r²SCAN": -4.0, "PBEsol": -5.0, "RPBE": -12.0}, {"member": "H", "note": "Of the bare film. In r²SCAN, PBEsol and RPBE the conductance changes by over half within 0.1 eV of the chemical potential, so a small error in the levels would move it much.", "r²SCAN": 28.0, "PBEsol": 25.0, "RPBE": 18.0}, {"member": "N", "note": "Of the bare film. In r²SCAN, PBEsol and RPBE the conductance changes by over half within 0.1 eV of the chemical potential, so a small error in the levels would move it much.", "r²SCAN": 52.0, "PBEsol": 51.0, "RPBE": 35.0}, {"member": "O", "note": "Of the bare film. In r²SCAN, PBEsol and RPBE the conductance changes by over half within 0.1 eV of the chemical potential, so a small error in the levels would move it much.", "r²SCAN": 32.0, "PBEsol": 34.0, "RPBE": 19.0}], "agreement": {"margin": 3.0, "all methods": {"on_each_member's_sign": {"agree": 4, "disagree": 1}, "on_each_pair's_order": {"agree": 9, "disagree": 0, "too_close_to_tell": 1}}, "PBEsol against r²SCAN": {"on_each_member's_sign": {"agree": 4, "disagree": 0, "too_close_to_tell": 1}, "on_each_pair's_order": {"agree": 10, "disagree": 0}, "mean_difference": -0.2, "mean_absolute_difference_as_percent_of_the_mean_size": 7.6, "mean_absolute_difference_in_changes_between_members_as_percent_of_their_mean_size": 9.2}, "RPBE against r²SCAN": {"on_each_member's_sign": {"agree": 4, "disagree": 0, "too_close_to_tell": 1}, "on_each_pair's_order": {"agree": 9, "disagree": 0, "too_close_to_tell": 1}, "mean_difference": -11.0, "mean_absolute_difference_as_percent_of_the_mean_size": 46.2, "mean_absolute_difference_in_changes_between_members_as_percent_of_their_mean_size": 17.7}}}, {"quantity": "the change in the ballistic conductance along [1-21], in % of the bare film's", "methods_and_checks": [{"for": ["Cl", "N", "O"], "about": "Plane-wave DFT in VASP, for perfect, free-standing cuts through the crystal, relaxed in r²SCAN, and scaled to each other method's lattice. The cover has one atom in each repeat of the bare film, or 3.5 per nm². It's perfectly ordered, so it changes the bands but scatters nothing. Its atoms lie 5.8 Å apart, in rows that are 5.0 Å apart and run at 60° to [10-1] and 30° to [1-21]. Sizes are nominal. The ballistic conductance counts the open channels at 300 K, and isn't a resistivity. It hasn't been checked against measurements."}, {"for": ["F", "H"], "about": "Plane-wave DFT in VASP, for perfect, free-standing cuts through the crystal, relaxed in r²SCAN, and scaled to each other method's lattice. The cover has one atom in each repeat of the bare film, or 3.5 per nm². It's perfectly ordered, so it changes the bands but scatters nothing. Its atoms lie 5.8 Å apart, in rows that are 5.0 Å apart and run at 0° to [10-1] and 90° to [1-21]. Sizes are nominal. The ballistic conductance counts the open channels at 300 K, and isn't a resistivity. It hasn't been checked against measurements."}], "members": [{"member": "Cl", "note": "Of the bare film. In r²SCAN, PBEsol and RPBE the conductance changes by over half within 0.1 eV of the chemical potential, so a small error in the levels would move it much.", "r²SCAN": 12.0, "PBEsol": 12.0, "RPBE": 4.0}, {"member": "F", "note": "In PBEsol the conductance changes by over half within 0.1 eV of the chemical potential, so a small error in the levels would move it much. Of the bare film. In r²SCAN, PBEsol and RPBE the conductance changes by over half within 0.1 eV of the chemical potential, so a small error in the levels would move it much.", "r²SCAN": 4.0, "PBEsol": 4.0, "RPBE": -4.0}, {"member": "H", "note": "Of the bare film. In r²SCAN, PBEsol and RPBE the conductance changes by over half within 0.1 eV of the chemical potential, so a small error in the levels would move it much.", "r²SCAN": 32.0, "PBEsol": 28.0, "RPBE": 22.0}, {"member": "N", "note": "Of the bare film. In r²SCAN, PBEsol and RPBE the conductance changes by over half within 0.1 eV of the chemical potential, so a small error in the levels would move it much.", "r²SCAN": 72.0, "PBEsol": 73.0, "RPBE": 53.0}, {"member": "O", "note": "Of the bare film. In r²SCAN, PBEsol and RPBE the conductance changes by over half within 0.1 eV of the chemical potential, so a small error in the levels would move it much.", "r²SCAN": 37.0, "PBEsol": 39.0, "RPBE": 24.0}], "agreement": {"margin": 3.0, "all methods": {"on_each_member's_sign": {"agree": 4, "disagree": 1}, "on_each_pair's_order": {"agree": 9, "disagree": 0, "too_close_to_tell": 1}}, "PBEsol against r²SCAN": {"on_each_member's_sign": {"agree": 5, "disagree": 0}, "on_each_pair's_order": {"agree": 10, "disagree": 0}, "mean_difference": -0.2, "mean_absolute_difference_as_percent_of_the_mean_size": 4.5, "mean_absolute_difference_in_changes_between_members_as_percent_of_their_mean_size": 8.1}, "RPBE against r²SCAN": {"on_each_member's_sign": {"agree": 4, "disagree": 1}, "on_each_pair's_order": {"agree": 9, "disagree": 0, "too_close_to_tell": 1}, "mean_difference": -11.6, "mean_absolute_difference_as_percent_of_the_mean_size": 36.9, "mean_absolute_difference_in_changes_between_members_as_percent_of_their_mean_size": 16.8}}}]}